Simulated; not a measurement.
{"series": "Ordered monolayers: R–NH₂ → RNH₂*; bare Ta(110); 5.21 molecules per nm²", "what_changes": "the tail", "about": "These values are gathered from the members' own records, and the series may have further members that aren't given here. A pair of members is compared in the methods that have both. The methods disagree on it if two put it in opposite orders, each by more than any stated margin, and it's otherwise too close to tell if one is within that margin. Signs are counted likewise. A percentage is null where the mean size is within the margin. Agreement between methods doesn't show that they're right.", "quantities": [{"quantity": "the energy of the equation, per molecule, in eV", "methods_and_checks": ["Plane-wave PAW DFT in VASP 6.6.1, at 0 K with no vibrations. rev-vdW-DF2 relaxed the structures, and r²SCAN+rVV10, optB88-vdW and BEEF-vdW are single points on those. These calculations missed our marks against measured monolayers, as their changes of work function are off by 69 to 87%, mostly too negative, and their energies are unchecked. A second, harder search of 55 random layers found a packing over 0.1 eV lower for 3 of them, by up to 0.3 eV (16%). It moved their changes of work function, which depend strongly on the packing, by about 0.14 eV (12%) on average, and by up to 1.6 eV."], "members": [{"member": "R = butyl", "rev-vdW-DF2": -1.17, "r²SCAN+rVV10": -1.25, "optB88-vdW": -1.31, "BEEF-vdW": -0.83}, {"member": "R = phenyl", "note": "This layer is overcrowded: in rev-vdW-DF2 that of 4.35 per nm², at -1.80 eV a molecule, is lower even per area. Not every molecule has a bond to the face, going by distances. A ring has leant over, and binds the metal through its own carbons, so its values are unlike an upright layer's, which in BEEF-vdW is often the lower.", "rev-vdW-DF2": -1.48, "r²SCAN+rVV10": -1.72, "optB88-vdW": -1.43, "BEEF-vdW": -0.8}, {"member": "R = octyl", "rev-vdW-DF2": -1.49, "r²SCAN+rVV10": -1.57, "optB88-vdW": -1.77, "BEEF-vdW": -1.11}, {"member": "R = dodecyl", "rev-vdW-DF2": -1.84, "r²SCAN+rVV10": -1.93, "optB88-vdW": -2.27, "BEEF-vdW": -1.39}, {"member": "R = octadecyl", "rev-vdW-DF2": -2.38, "r²SCAN+rVV10": -2.46, "optB88-vdW": -3.01, "BEEF-vdW": -1.84}], "agreement": {"margin": 0.1, "all methods": {"on_each_member's_sign": {"agree": 5, "disagree": 0}, "on_each_pair's_order": {"agree": 8, "disagree": 1, "too_close_to_tell": 1}}, "r²SCAN+rVV10 against rev-vdW-DF2": {"on_each_member's_sign": {"agree": 5, "disagree": 0}, "on_each_pair's_order": {"agree": 9, "disagree": 0, "too_close_to_tell": 1}, "mean_difference": -0.114, "mean_absolute_difference_as_percent_of_the_mean_size": 6.8, "mean_absolute_difference_in_changes_between_members_as_percent_of_their_mean_size": 11.9}, "optB88-vdW against rev-vdW-DF2": {"on_each_member's_sign": {"agree": 5, "disagree": 0}, "on_each_pair's_order": {"agree": 9, "disagree": 0, "too_close_to_tell": 1}, "mean_difference": -0.286, "mean_absolute_difference_as_percent_of_the_mean_size": 18.3, "mean_absolute_difference_in_changes_between_members_as_percent_of_their_mean_size": 59.4}, "BEEF-vdW against rev-vdW-DF2": {"on_each_member's_sign": {"agree": 5, "disagree": 0}, "on_each_pair's_order": {"agree": 8, "disagree": 0, "too_close_to_tell": 2}, "mean_difference": 0.478, "mean_absolute_difference_as_percent_of_the_mean_size": 28.6, "mean_absolute_difference_in_changes_between_members_as_percent_of_their_mean_size": 30.2}}}, {"quantity": "the change of work function, in eV", "methods_and_checks": ["Plane-wave PAW DFT in VASP 6.6.1, at 0 K with no vibrations. rev-vdW-DF2 relaxed the structures, and r²SCAN+rVV10, optB88-vdW and BEEF-vdW are single points on those. These calculations missed our marks against measured monolayers, as their changes of work function are off by 69 to 87%, mostly too negative, and their energies are unchecked. A second, harder search of 55 random layers found a packing over 0.1 eV lower for 3 of them, by up to 0.3 eV (16%). It moved their changes of work function, which depend strongly on the packing, by about 0.14 eV (12%) on average, and by up to 1.6 eV."], "members": [{"member": "R = butyl", "rev-vdW-DF2": -2.98, "r²SCAN+rVV10": -3.18, "optB88-vdW": -2.98, "BEEF-vdW": -2.96}, {"member": "R = phenyl", "note": "This layer is overcrowded: in rev-vdW-DF2 that of 4.35 per nm², at -1.80 eV a molecule, is lower even per area. Not every molecule has a bond to the face, going by distances. A ring has leant over, and binds the metal through its own carbons, so its values are unlike an upright layer's, which in BEEF-vdW is often the lower.", "rev-vdW-DF2": -2.57, "r²SCAN+rVV10": -2.78, "optB88-vdW": -2.54, "BEEF-vdW": -2.51}, {"member": "R = octyl", "rev-vdW-DF2": -3.05, "r²SCAN+rVV10": -3.25, "optB88-vdW": -3.05, "BEEF-vdW": -3.05}, {"member": "R = dodecyl", "rev-vdW-DF2": -3.04, "r²SCAN+rVV10": -3.25, "optB88-vdW": -3.04, "BEEF-vdW": -3.04}, {"member": "R = octadecyl", "rev-vdW-DF2": -3.04, "r²SCAN+rVV10": -3.25, "optB88-vdW": -3.04, "BEEF-vdW": -3.04}], "agreement": {"margin": 0.3, "all methods": {"on_each_member's_sign": {"agree": 5, "disagree": 0}, "on_each_pair's_order": {"agree": 4, "disagree": 0, "too_close_to_tell": 6}}, "r²SCAN+rVV10 against rev-vdW-DF2": {"on_each_member's_sign": {"agree": 5, "disagree": 0}, "on_each_pair's_order": {"agree": 4, "disagree": 0, "too_close_to_tell": 6}, "mean_difference": -0.206, "mean_absolute_difference_as_percent_of_the_mean_size": 7.0, "mean_absolute_difference_in_changes_between_members_as_percent_of_their_mean_size": null}, "optB88-vdW against rev-vdW-DF2": {"on_each_member's_sign": {"agree": 5, "disagree": 0}, "on_each_pair's_order": {"agree": 4, "disagree": 0, "too_close_to_tell": 6}, "mean_difference": 0.006, "mean_absolute_difference_as_percent_of_the_mean_size": 0.2, "mean_absolute_difference_in_changes_between_members_as_percent_of_their_mean_size": null}, "BEEF-vdW against rev-vdW-DF2": {"on_each_member's_sign": {"agree": 5, "disagree": 0}, "on_each_pair's_order": {"agree": 4, "disagree": 0, "too_close_to_tell": 6}, "mean_difference": 0.016, "mean_absolute_difference_as_percent_of_the_mean_size": 0.5, "mean_absolute_difference_in_changes_between_members_as_percent_of_their_mean_size": null}}}]}